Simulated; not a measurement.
{"material": "Fd-3m C(100) on R-3m CaGa₂As₂(10-14)", "family": "junctions of semiconductors and insulators", "design": {"substrate": "CaGa2As2", "film": "C", "fit": 1}, "method": "One abrupt interface between two stoichiometric slabs in vacuum, at 0 K, with the film strained to the substrate. Indices are on the axes of each space group's standard setting. Each crystal was relaxed beforehand in r²SCAN+rVV10 in VASP. The learned potential PET-MAD ranked its faces and endings, and with D3 chose the arrangement, and but for magnetic metals and some other magnets set the film's thinning and inner displacements and each slab's far face, which DFT holds as they are. r²SCAN+rVV10 in our DFT code (PAW, 480 eV, dipole correction) relaxed up to 6 Å on each side of the interface, and the same atoms of each slab alone, for up to three pairs of endings. The values are those of the pair with the highest work of separation less the cost of its two cuts, which is the potential's less what the bare slabs gain in DFT. Band edges are those of the unstrained bulk crystals in HSE06, plus any spin–orbit shift from r²SCAN in VASP, lined up by the atoms' potentials in each slab's middle, and followed to the interface along any field there.", "check_against_measurements": {"summary": "The valence offsets were compared with published measurements on 103 pairs, whatever face was measured, and the conduction offsets on 40, many of them derived from measured gaps. They were 0.91 and 0.93 eV off (root mean square). Half of the valence offsets were within 0.38 eV, but 19 missed by over 1 eV, and the worst by 3.9 eV. Sorted afterwards, those with a face that is said to be made neutral by a partly filled plane, or with a warning of a field, did no better than predicting no change, and those with a gap of over 6 eV were about 1.2 eV off. The work and the dipole are unchecked. About a fifth of the library was added after this comparison: most of its magnets, ordered alloys and semimetals, every crystal of over 24 atoms, and those with Pr, Nd or a noble gas.", "properties": {"valence offset": {"bar": "missed, with a mean error in a change of 0.92 eV, against a bar of 0.35 and 1.76 for predicting no change", "least_change_taken_as_resolved": "0.95 eV"}, "conduction offset": {"bar": "missed, with a mean error in a change of 0.70 eV, against a bar of 0.35 and 1.42 for predicting no change", "least_change_taken_as_resolved": "0.95 eV"}}}, "known_limit": "Our DFT code often warns that a k-mesh, which is shifted off Γ, lacks the crystal's symmetry. For 107 bulk crystals with that warning, the HSE06 gaps were within 0.1 eV of VASP's. Its effect on the slabs is untested.", "warnings": ["Nothing tests how far the two crystals would react in time, or whether this interface could be grown. Other faces, endings or oxygen contents can give very different values."], "caution": "Some of these results are doubtful; see the notes after them.", "substrate": {"formula": "CaGa2As2", "space_group": "R-3m", "lattice_lengths_A": [3.976, 3.976, 24.89], "face": "(10-14)", "cells_in_the_ending": 1, "outer_planes_before_relaxing": "Ga, CaAs₂ at 0.6 Å, Ga at 1.2 Å", "on_the_relaxed_bare_face": "each element's outermost atom lies at a depth of 0.0 Å for As, 0.1 Å for Ga and 0.2 Å for Ca", "hse06_gap_eV": 0.4, "r2scan_rvv10_gap_without_spin_orbit_coupling_eV": 0.18, "spin_orbit_coupling_included": true, "bare_ionisation_energy_eV": 3.22, "bare_electron_affinity_eV": 2.82}, "film": {"formula": "C", "space_group": "Fd-3m", "lattice_lengths_A": [3.559, 3.559, 3.559], "face": "(100)", "cells_in_the_ending": 1, "outer_planes_before_relaxing": "C, C at 0.9 Å, C at 1.8 Å, C at 2.7 Å", "note": "The lattice lengths are the unstrained crystal's, and the bare levels the strained film's.", "hse06_gap_eV": 5.3, "r2scan_rvv10_gap_without_spin_orbit_coupling_eV": 4.34, "spin_orbit_coupling_included": false, "bare_ionisation_energy_eV": 6.64, "bare_electron_affinity_eV": 1.34}, "fit": "12 cells of C(100) on 2 of CaGa₂As₂(10-14), with [01-2] along [1-210], in 75.4 Å² and 296 atoms; the film is strained by +3.9% and −4.5% in the plane and +0.4% along its normal", "values": {"valence_offset_eV": -1.5, "conduction_offset_eV": 3.4, "work_of_separation_J_per_m2": 1.46, "shortest_distance_across_A": 1.97, "interface_dipole_eV": 1.92, "alignment": "straddling (type I), with the lower conduction edge in CaGa₂As₂ and the higher valence edge in CaGa₂As₂"}, "standard_errors": {}, "definitions": {"valence_offset_eV": "The film's valence edge less the substrate's.", "conduction_offset_eV": "The film's conduction edge less the substrate's.", "work_of_separation_J_per_m2": "The energy to part the interface into two relaxed slabs, with the film still strained.", "shortest_distance_across_A": "The shortest distance between an atom of the substrate and one of the film.", "interface_dipole_eV": "How far joining raises the film's levels against the substrate's, from where a common vacuum level puts them."}, "search": ["the learned potential PET-MAD, with D3's dispersion, relaxed 32 placings, and has a work of separation of 1.25 J/m² for this one", "CaGa₂As₂ ends, before relaxing and in one cell of its face, in Ga, CaAs₂ at 0.6 Å, Ga at 1.2 Å", "C ends, before relaxing and in one cell of its face, in C, C at 0.9 Å, C at 1.8 Å, C at 2.7 Å", "the far face of C, away from the interface, is capped with hydrogen, which the count of atoms includes"], "other_endings": [], "bonding": "shortest distance across 1.97 Å (C–Ga, the film's atom first); contacts within 1.17 times their covalent radii and 0.7 Å of both atoms' shortest: C–Ga 6.6 per nm² at 1.97–2.19 Å, C–As 4.0 per nm² at 2.10–2.16 Å, C–Ca 9.3 per nm² at 2.31–2.86 Å", "structure": {"cell_A": [[-7.952, 0.0, 0.0], [-3.976, -9.482, 0.0], [0.0, 0.0, 51.2]], "symbols": "Ga As Ca As Ga Ga As Ca As Ga Ga As Ca As Ga Ga As Ca As Ga Ga As Ca As Ga Ga As Ca As Ga Ga As Ca As Ga Ga As Ca As Ga Ga As Ca As Ga Ga As Ca As Ga Ga As Ca As Ga Ga As Ca As Ga Ga As Ca As Ga Ga As Ca As Ga Ga As Ca As Ga Ga As Ca As Ga C C C C C C C C C C C C C C C C H H C C C C C C C C C C C C C C C C H H C C C C C C C C C C C C C C C C H H C C C C C C C C C C C C C C C C H H C C C C C C C C C C C C C C C C H H C C C C C C C C C C C C C C C C H H C C C C C C C C C C C C C C C C H H C C C C C C C C C C C C C C C C H H C C C C C C C C C C C C C C C C H H C C C C C C C C C C C C C C C C H H C C C C C C C C C C C C C C C C H H C C C C C C C C C C C C C C C C H H", "substrate_atoms": 80, "positions_from_the_learned_potential_A": [[-5.96, -5.89, 6.67], [-7.95, -4.43, 6.66], [-5.97, -2.2, 6.82], [-7.95, -0.08, 6.78], [-5.97, -8.24, 7.34], [-3.97, -4.21, 9.23], [-5.96, -2.77, 9.73], [-7.95, -0.52, 9.77], [-5.96, -7.79, 9.88], [-7.95, -6.35, 10.39], [-5.96, -2.54, 12.22], [-7.95, -1.09, 12.73], [-5.96, -8.34, 12.81], [-3.98, -6.1, 12.88], [-5.96, -4.66, 13.39], [-3.98, -0.87, 15.23], [-5.96, -8.9, 15.74], [-7.95, -6.67, 15.82], [-5.96, -4.44, 15.9], [-7.95, -2.99, 16.41], [-5.96, -8.68, 18.25], [-7.95, -7.24, 18.76], [-5.96, -5.0, 18.83], [-3.98, -2.77, 18.91], [-5.96, -1.32, 19.42], [-3.98, -7.02, 21.26], [-5.96, -5.57, 21.77], [-7.95, -3.33, 21.85], [-5.96, -1.1, 21.92], [-7.95, -9.14, 22.43], [-6.05, -5.25, 24.23], [-7.96, -3.82, 24.82], [-6.02, -1.69, 24.95], [-3.94, -8.9, 24.96], [-5.94, -7.42, 25.27], [-4.03, -3.5, 27.14], [-5.96, -2.41, 28.26], [-7.95, -9.15, 27.93], [-5.53, -7.28, 27.62], [-7.19, -6.2, 28.96], [-9.94, -5.89, 6.67], [-3.98, -4.43, 6.66], [-1.99, -2.2, 6.82], [-3.98, -0.08, 6.78], [-9.94, -8.24, 7.34], [-7.95, -4.21, 9.23], [-1.99, -2.77, 9.73], [-3.98, -0.52, 9.77], [-9.94, -7.79, 9.88], [-3.98, -6.35, 10.39], [-1.99, -2.54, 12.22], [-3.98, -1.09, 12.73], [-9.94, -8.34, 12.81], [-7.95, -6.1, 12.88], [-1.99, -4.66, 13.39], [-7.95, -0.87, 15.23], [-9.94, -8.9, 15.74], [-3.98, -6.67, 15.82], [-1.99, -4.44, 15.9], [-3.98, -2.99, 16.41], [-9.94, -8.68, 18.25], [-3.98, -7.24, 18.76], [-9.94, -5.0, 18.83], [-7.95, -2.77, 18.91], [-1.99, -1.32, 19.42], [-7.95, -7.02, 21.26], [-9.94, -5.57, 21.77], [-3.98, -3.33, 21.85], [-1.99, -1.1, 21.92], [-3.98, -9.14, 22.43], [-9.91, -5.21, 24.34], [-4.03, -3.83, 24.69], [-1.97, -1.63, 24.83], [-7.98, -8.87, 24.94], [-9.96, -7.43, 25.49], [-8.35, -3.22, 28.42], [-2.23, -1.93, 27.63], [-7.95, -0.15, 28.39], [-9.63, -6.53, 28.27], [-3.93, -5.57, 28.26], [-5.03, -1.34, 43.57], [-3.92, -1.87, 42.72], [-4.41, -3.05, 41.83], [-5.57, -2.66, 40.94], [-5.07, -1.47, 40.05], [-3.91, -1.86, 39.16], [-4.41, -3.05, 38.26], [-5.57, -2.66, 37.37], [-5.07, -1.47, 36.48], [-3.91, -1.86, 35.58], [-4.41, -3.05, 34.69], [-5.57, -2.65, 33.79], [-5.07, -1.47, 32.84], [-3.92, -1.86, 31.9], [-4.47, -3.12, 31.02], [-5.82, -3.12, 30.2], [-4.8, -0.38, 43.9], [-5.1, -1.83, 44.54], [-6.02, -3.71, 43.57], [-4.91, -4.24, 42.72], [-5.41, -5.42, 41.83], [-6.56, -5.03, 40.94], [-6.07, -3.84, 40.05], [-4.91, -4.24, 39.16], [-5.41, -5.42, 38.26], [-6.57, -5.03, 37.37], [-6.07, -3.84, 36.48], [-4.91, -4.24, 35.58], [-5.41, -5.42, 34.69], [-6.57, -5.03, 33.8], [-6.07, -3.85, 32.95], [-4.93, -4.24, 32.08], [-5.36, -5.35, 31.1], [-6.43, -4.71, 30.27], [-5.8, -2.75, 43.9], [-6.09, -4.2, 44.54], [-8.34, -2.92, 43.57], [-7.23, -3.45, 42.72], [-7.72, -4.63, 41.83], [-8.88, -4.24, 40.94], [-8.39, -3.05, 40.05], [-7.23, -3.45, 39.16], [-7.73, -4.63, 38.26], [-8.88, -4.24, 37.37], [-8.39, -3.05, 36.48], [-7.23, -3.45, 35.58], [-7.73, -4.63, 34.69], [-8.89, -4.23, 33.8], [-8.41, -3.04, 32.92], [-7.23, -3.44, 32.1], [-7.67, -4.54, 31.12], [-8.69, -3.78, 30.31], [-8.12, -1.96, 43.9], [-8.41, -3.41, 44.54], [-2.71, -2.13, 43.57], [-1.6, -2.66, 42.72], [-2.09, -3.84, 41.83], [-3.25, -3.45, 40.94], [-2.76, -2.26, 40.05], [-1.6, -2.66, 39.16], [-2.09, -3.84, 38.26], [-3.25, -3.45, 37.37], [-2.76, -2.26, 36.48], [-1.6, -2.66, 35.58], [-2.09, -3.84, 34.69], [-3.26, -3.45, 33.79], [-2.8, -2.25, 32.89], [-1.68, -2.62, 32.02], [-2.09, -3.81, 31.05], [-3.45, -3.94, 30.4], [-2.48, -1.17, 43.9], [-2.78, -2.62, 44.54], [-7.02, -6.08, 43.57], [-5.91, -6.61, 42.72], [-6.4, -7.79, 41.83], [-7.56, -7.4, 40.94], [-7.06, -6.21, 40.05], [-5.9, -6.61, 39.16], [-6.4, -7.79, 38.26], [-7.56, -7.4, 37.37], [-7.06, -6.21, 36.48], [-5.9, -6.61, 35.58], [-6.4, -7.79, 34.69], [-7.55, -7.38, 33.8], [-7.06, -6.2, 32.85], [-5.9, -6.62, 31.94], [-6.46, -7.87, 31.13], [-7.72, -7.77, 30.32], [-6.79, -5.12, 43.9], [-7.09, -6.57, 44.54], [-9.34, -5.29, 43.57], [-8.23, -5.82, 42.72], [-8.72, -7.0, 41.83], [-9.88, -6.61, 40.94], [-9.38, -5.42, 40.05], [-8.22, -5.82, 39.16], [-8.72, -7.0, 38.26], [-9.88, -6.61, 37.37], [-9.38, -5.42, 36.48], [-8.22, -5.82, 35.58], [-8.72, -7.0, 34.69], [-9.88, -6.6, 33.79], [-9.35, -5.42, 32.9], [-8.23, -5.8, 31.93], [-8.77, -7.1, 31.12], [-10.08, -7.09, 30.26], [-9.11, -4.33, 43.9], [-9.41, -5.78, 44.54], [-3.7, -4.5, 43.57], [-2.59, -5.03, 42.72], [-3.09, -6.21, 41.83], [-4.25, -5.82, 40.94], [-3.75, -4.63, 40.05], [-2.59, -5.03, 39.16], [-3.09, -6.21, 38.26], [-4.25, -5.82, 37.37], [-3.75, -4.63, 36.48], [-2.59, -5.03, 35.58], [-3.09, -6.21, 34.69], [-4.25, -5.81, 33.79], [-3.73, -4.64, 32.9], [-2.5, -5.05, 32.0], [-3.08, -6.22, 31.08], [-4.03, -5.36, 30.28], [-3.48, -3.54, 43.9], [-3.77, -4.99, 44.54], [-8.01, -8.45, 43.57], [-6.9, -8.98, 42.72], [-3.42, -0.68, 41.83], [-4.58, -0.28, 40.94], [-8.06, -8.58, 40.05], [-6.9, -8.98, 39.16], [-3.42, -0.68, 38.26], [-4.58, -0.28, 37.37], [-8.06, -8.58, 36.48], [-6.9, -8.98, 35.58], [-3.42, -0.68, 34.69], [-4.57, -0.29, 33.8], [-8.06, -8.58, 32.97], [-6.89, -8.97, 32.14], [-3.38, -0.57, 31.08], [-8.33, -9.31, 30.29], [-7.78, -7.49, 43.9], [-8.08, -8.94, 44.54], [-10.33, -7.66, 43.57], [-9.22, -8.19, 42.72], [-9.71, -9.37, 41.83], [-10.87, -8.98, 40.94], [-10.38, -7.79, 40.05], [-9.22, -8.19, 39.16], [-9.71, -9.37, 38.26], [-10.87, -8.98, 37.37], [-10.38, -7.79, 36.48], [-9.22, -8.19, 35.58], [-9.71, -9.37, 34.69], [-10.86, -8.98, 33.8], [-10.4, -7.79, 32.92], [-9.23, -8.18, 32.11], [-9.65, -9.28, 31.07], [-10.69, -8.58, 30.28], [-10.1, -6.7, 43.9], [-10.4, -8.15, 44.54], [-4.7, -6.87, 43.57], [-3.59, -7.4, 42.72], [-4.08, -8.58, 41.83], [-5.24, -8.19, 40.94], [-4.74, -7.0, 40.05], [-3.58, -7.4, 39.16], [-4.08, -8.58, 38.26], [-5.24, -8.19, 37.37], [-4.74, -7.0, 36.48], [-3.58, -7.4, 35.58], [-4.08, -8.58, 34.69], [-5.23, -8.18, 33.8], [-4.76, -7.0, 32.89], [-3.65, -7.38, 32.0], [-4.06, -8.6, 31.09], [-5.46, -8.71, 30.43], [-4.47, -5.91, 43.9], [-4.77, -7.36, 44.54], [-7.35, -0.55, 43.57], [-6.24, -1.08, 42.72], [-6.73, -2.26, 41.83], [-7.89, -1.87, 40.94], [-7.39, -0.68, 40.05], [-6.23, -1.07, 39.16], [-6.73, -2.26, 38.26], [-7.89, -1.86, 37.37], [-7.39, -0.68, 36.48], [-6.23, -1.07, 35.58], [-6.73, -2.26, 34.69], [-7.89, -1.87, 33.8], [-7.34, -0.7, 32.9], [-6.21, -1.07, 31.91], [-6.79, -2.35, 31.08], [-8.09, -2.24, 30.34], [-11.1, -9.08, 43.9], [-7.42, -1.03, 44.54], [-5.69, -9.24, 43.57], [-0.6, -0.29, 42.72], [-1.1, -1.47, 41.83], [-2.26, -1.08, 40.94], [-5.74, -9.37, 40.05], [-0.6, -0.28, 39.16], [-1.1, -1.47, 38.26], [-2.26, -1.07, 37.37], [-5.74, -9.37, 36.48], [-0.6, -0.28, 35.58], [-1.1, -1.47, 34.69], [-2.25, -1.07, 33.8], [-5.7, -9.38, 32.94], [-0.5, -0.32, 32.05], [-1.09, -1.47, 31.15], [-2.01, -0.54, 30.45], [-5.46, -8.28, 43.9], [-1.79, -0.24, 44.54]], "relaxed_positions_A": [[-5.96, -5.89, 6.67], [-7.95, -4.43, 6.66], [-5.97, -2.2, 6.82], [-7.95, -0.08, 6.78], [-5.97, -8.24, 7.34], [-3.97, -4.21, 9.23], [-5.96, -2.77, 9.73], [-7.95, -0.52, 9.77], [-5.96, -7.79, 9.88], [-7.95, -6.35, 10.39], [-5.96, -2.54, 12.22], [-7.95, -1.09, 12.73], [-5.96, -8.34, 12.81], [-3.98, -6.1, 12.88], [-5.96, -4.66, 13.39], [-3.98, -0.87, 15.23], [-5.96, -8.9, 15.74], [-7.95, -6.67, 15.82], [-5.96, -4.44, 15.9], [-7.95, -2.99, 16.41], [-5.96, -8.68, 18.25], [-7.95, -7.24, 18.76], [-5.96, -5.0, 18.83], [-3.98, -2.77, 18.91], [-5.96, -1.32, 19.42], [-3.98, -7.02, 21.26], [-5.96, -5.57, 21.77], [-7.95, -3.33, 21.85], [-5.96, -1.1, 21.92], [-7.95, -9.14, 22.43], [-6.07, -5.28, 24.24], [-7.97, -3.86, 24.84], [-6.0, -1.68, 24.88], [-3.94, -8.96, 24.98], [-5.91, -7.49, 25.26], [-4.36, -3.67, 26.99], [-6.03, -2.27, 28.11], [-7.98, -9.03, 27.92], [-5.58, -7.3, 27.66], [-7.17, -5.95, 28.84], [-9.94, -5.89, 6.67], [-3.98, -4.43, 6.66], [-1.99, -2.2, 6.82], [-3.98, -0.08, 6.78], [-9.94, -8.24, 7.34], [-7.95, -4.21, 9.23], [-1.99, -2.77, 9.73], [-3.98, -0.52, 9.77], [-9.94, -7.79, 9.88], [-3.98, -6.35, 10.39], [-1.99, -2.54, 12.22], [-3.98, -1.09, 12.73], [-9.94, -8.34, 12.81], [-7.95, -6.1, 12.88], [-1.99, -4.66, 13.39], [-7.95, -0.87, 15.23], [-9.94, -8.9, 15.74], [-3.98, -6.67, 15.82], [-1.99, -4.44, 15.9], [-3.98, -2.99, 16.41], [-9.94, -8.68, 18.25], [-3.98, -7.24, 18.76], [-9.94, -5.0, 18.83], [-7.95, -2.77, 18.91], [-1.99, -1.32, 19.42], [-7.95, -7.02, 21.26], [-9.94, -5.57, 21.77], [-3.98, -3.33, 21.85], [-1.99, -1.1, 21.92], [-3.98, -9.14, 22.43], [-9.9, -5.29, 24.32], [-4.02, -3.86, 24.63], [-1.97, -1.73, 24.94], [-7.94, -8.93, 24.95], [-9.93, -7.46, 25.52], [-8.38, -3.11, 28.33], [-2.79, -2.37, 28.43], [-7.87, -0.02, 28.42], [-9.59, -6.41, 28.14], [-3.94, -5.64, 28.19], [-4.95, -1.13, 43.47], [-3.84, -1.66, 42.62], [-4.34, -2.84, 41.72], [-5.5, -2.45, 40.83], [-5.0, -1.26, 39.94], [-3.84, -1.66, 39.05], [-4.34, -2.84, 38.16], [-5.5, -2.45, 37.27], [-5.0, -1.26, 36.37], [-3.84, -1.66, 35.48], [-4.34, -2.84, 34.59], [-5.49, -2.44, 33.69], [-5.01, -1.26, 32.74], [-3.86, -1.65, 31.81], [-4.4, -2.91, 30.92], [-5.76, -2.91, 30.09], [-4.73, -0.18, 43.8], [-5.03, -1.62, 44.44], [-5.95, -3.51, 43.47], [-4.84, -4.03, 42.62], [-5.33, -5.22, 41.72], [-6.49, -4.82, 40.83], [-5.99, -3.63, 39.94], [-4.83, -4.03, 39.05], [-5.33, -5.21, 38.16], [-6.49, -4.82, 37.27], [-5.99, -3.63, 36.37], [-4.83, -4.03, 35.48], [-5.33, -5.21, 34.59], [-6.49, -4.82, 33.69], [-5.99, -3.63, 32.84], [-4.83, -4.02, 31.95], [-5.27, -5.13, 30.97], [-6.36, -4.5, 30.17], [-5.72, -2.55, 43.8], [-6.02, -3.99, 44.44], [-8.27, -2.72, 43.47], [-7.16, -3.24, 42.62], [-7.65, -4.43, 41.72], [-8.81, -4.03, 40.83], [-8.31, -2.84, 39.94], [-7.15, -3.24, 39.05], [-7.65, -4.42, 38.16], [-8.81, -4.03, 37.27], [-8.31, -2.84, 36.37], [-7.15, -3.24, 35.48], [-7.65, -4.42, 34.59], [-8.81, -4.03, 33.7], [-8.33, -2.83, 32.82], [-7.15, -3.24, 31.99], [-7.61, -4.34, 31.03], [-8.62, -3.61, 30.23], [-8.04, -1.76, 43.8], [-8.34, -3.2, 44.44], [-2.63, -1.92, 43.47], [-1.52, -2.45, 42.62], [-2.02, -3.64, 41.72], [-3.18, -3.24, 40.83], [-2.68, -2.05, 39.94], [-1.52, -2.45, 39.05], [-2.02, -3.63, 38.16], [-3.18, -3.24, 37.27], [-2.68, -2.05, 36.37], [-1.52, -2.45, 35.48], [-2.02, -3.63, 34.59], [-3.18, -3.24, 33.69], [-2.72, -2.05, 32.79], [-1.59, -2.42, 31.93], [-2.01, -3.62, 30.98], [-3.3, -3.57, 30.15], [-2.41, -0.97, 43.8], [-2.71, -2.41, 44.44], [-6.94, -5.88, 43.47], [-5.83, -6.4, 42.62], [-6.32, -7.59, 41.72], [-7.48, -7.19, 40.83], [-6.99, -6.0, 39.94], [-5.83, -6.4, 39.05], [-6.33, -7.58, 38.16], [-7.48, -7.19, 37.27], [-6.99, -6.0, 36.37], [-5.83, -6.4, 35.48], [-6.33, -7.58, 34.59], [-7.48, -7.18, 33.7], [-6.98, -6.0, 32.74], [-5.81, -6.4, 31.82], [-6.37, -7.65, 31.0], [-7.64, -7.51, 30.19], [-6.72, -4.92, 43.8], [-7.01, -6.36, 44.44], [-9.26, -5.09, 43.47], [-8.15, -5.61, 42.62], [-8.64, -6.8, 41.72], [-9.8, -6.4, 40.83], [-9.31, -5.21, 39.94], [-8.15, -5.61, 39.05], [-8.64, -6.79, 38.16], [-9.8, -6.4, 37.27], [-9.31, -5.21, 36.37], [-8.15, -5.61, 35.48], [-8.64, -6.79, 34.59], [-9.8, -6.39, 33.69], [-9.28, -5.21, 32.79], [-8.15, -5.61, 31.84], [-8.69, -6.88, 31.01], [-9.98, -6.86, 30.16], [-9.03, -4.13, 43.8], [-9.33, -5.57, 44.44], [-3.63, -4.3, 43.47], [-2.52, -4.82, 42.62], [-3.01, -6.01, 41.72], [-4.17, -5.61, 40.83], [-3.67, -4.42, 39.94], [-2.51, -4.82, 39.05], [-3.01, -6.0, 38.16], [-4.17, -5.61, 37.27], [-3.67, -4.42, 36.37], [-2.51, -4.82, 35.48], [-3.01, -6.0, 34.59], [-4.17, -5.6, 33.68], [-3.65, -4.42, 32.79], [-2.44, -4.83, 31.89], [-2.99, -5.99, 30.96], [-3.96, -5.2, 30.11], [-3.4, -3.34, 43.8], [-3.7, -4.78, 44.44], [-7.94, -8.25, 43.47], [-6.83, -8.77, 42.62], [-3.34, -0.47, 41.72], [-4.5, -0.08, 40.83], [-7.98, -8.37, 39.94], [-6.82, -8.77, 39.05], [-3.34, -0.47, 38.16], [-4.5, -0.08, 37.27], [-7.98, -8.37, 36.37], [-6.82, -8.77, 35.48], [-3.34, -0.47, 34.59], [-4.51, -0.08, 33.69], [-7.99, -8.37, 32.86], [-6.82, -8.75, 32.02], [-3.33, -0.4, 30.99], [-8.31, -9.18, 30.2], [-7.71, -7.29, 43.8], [-8.01, -8.73, 44.44], [-10.26, -7.46, 43.47], [-9.15, -7.98, 42.62], [-9.64, -9.17, 41.72], [-10.8, -8.77, 40.83], [-10.3, -7.58, 39.94], [-9.14, -7.98, 39.05], [-9.64, -9.16, 38.16], [-10.8, -8.77, 37.27], [-10.3, -7.58, 36.37], [-9.14, -7.98, 35.48], [-9.64, -9.16, 34.59], [-10.8, -8.76, 33.69], [-10.33, -7.57, 32.81], [-9.15, -7.97, 32.0], [-9.59, -9.09, 30.99], [-10.61, -8.37, 30.16], [-10.03, -6.5, 43.8], [-10.33, -7.94, 44.44], [-4.62, -6.67, 43.47], [-3.51, -7.19, 42.62], [-4.01, -8.38, 41.72], [-5.16, -7.98, 40.83], [-4.67, -6.79, 39.94], [-3.51, -7.19, 39.05], [-4.01, -8.37, 38.16], [-5.17, -7.98, 37.27], [-4.67, -6.79, 36.37], [-3.51, -7.19, 35.48], [-4.01, -8.37, 34.59], [-5.16, -7.97, 33.7], [-4.69, -6.78, 32.78], [-3.57, -7.15, 31.88], [-4.0, -8.38, 30.96], [-5.39, -8.49, 30.27], [-4.4, -5.71, 43.8], [-4.69, -7.15, 44.44], [-7.27, -0.34, 43.47], [-6.16, -0.87, 42.62], [-6.66, -2.05, 41.72], [-7.82, -1.66, 40.83], [-7.32, -0.47, 39.94], [-6.16, -0.87, 39.05], [-6.66, -2.05, 38.16], [-7.82, -1.66, 37.27], [-7.32, -0.47, 36.37], [-6.16, -0.87, 35.48], [-6.66, -2.05, 34.59], [-7.81, -1.66, 33.7], [-7.28, -0.48, 32.79], [-6.15, -0.87, 31.81], [-6.73, -2.15, 30.97], [-8.02, -2.02, 30.19], [-11.02, -8.87, 43.8], [-7.34, -0.83, 44.44], [-5.62, -9.04, 43.47], [-0.53, -0.08, 42.62], [-1.02, -1.26, 41.72], [-2.18, -0.87, 40.83], [-5.66, -9.16, 39.94], [-0.53, -0.08, 39.05], [-1.02, -1.26, 38.16], [-2.18, -0.87, 37.27], [-5.66, -9.16, 36.37], [-0.53, -0.08, 35.48], [-1.02, -1.26, 34.59], [-2.19, -0.87, 33.69], [-5.63, -9.16, 32.83], [-0.45, -0.1, 31.94], [-1.04, -1.27, 31.06], [-1.99, -0.41, 30.35], [-5.39, -8.08, 43.8], [-1.71, -0.04, 44.44]], "largest_force_eV_per_A": 0.162}, "notes_on_the_results": {"warnings": ["Alone, the slab of C has states deep in its gap, as a face that isn't fully reconstructed does. Its bare levels, the dipole and the work may therefore be far from a real surface's, and so may the line-up where the crystals hardly bond.", "The joined cell has next to no gap in r²SCAN, so the offsets depend on how the states there are filled.", "The joined cell has rearranged, moving an atom of Ga in CaGa₂As₂ by 1.3 Å, and another search could end elsewhere."]}, "run_times": ["structure search with the learned potential PET-MAD and D3 (296 atoms): 1,028 s on 16 vCPUs (AMD EPYC).", "r²SCAN+rVV10 potentials and edges of a bulk crystal in our DFT code, 2 runs (2 to 5 atoms): 6 to 7 s each on 16 vCPUs (AMD EPYC).", "HSE06 band edges of a bulk crystal in our DFT code, 2 runs (2 to 5 atoms): 4 to 18 s each on 16 vCPUs (AMD EPYC).", "r²SCAN+rVV10 relaxation of a slab in our DFT code, 4 runs (80 to 296 atoms): 79 to 2,413 s each on 16 vCPUs (Intel Xeon).", "r²SCAN+rVV10 single point of a slab in our DFT code, 3 runs (80 to 296 atoms): 97 to 318 s each on 16 vCPUs (Intel Xeon)."]}